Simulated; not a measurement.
{"film": "amorphous In–Ga–Zn oxide (In:Ga:Zn = 3:1:1)", "defect": "one Cl in place of an O", "method": "Plane-wave PAW DFT in our DFT code, at the one k-point (¼, ¼, ¼) and at the film's own fixed lattice. r²SCAN found the structures, with the middle of a smooth cutoff at 330 eV in the searches and then at 540 eV. HSE06, DD-PBE0 and HISS are single points at those structures, at 510 eV. DD-PBE0 has 1/ε∞ = 0.26 of exact exchange, by the film's calculated ε∞, and HISS is a double range-separated hybrid. An even number of electrons was relaxed without spin, and then tested for a lower magnetic state in r²SCAN, but not in the hybrids. \"HSE06, relaxed\" is no single point, but has each structure converged again in HSE06. At each charge DFT relaxed starting structures about the site. Where a first round of those gave a form of the wanted sort, with an even number of electrons, a learned potential proposed more. The lowest form of that sort was taken, which needn't be the lowest in the cell. Where hops were searched, it then settled, step by step, into any lower minimum that it reaches with its charge kept, either over less than 0.2 eV or, if that minimum is no hop away, by a way no higher than its lowest hop. The film wasn't annealed about it. At +1 it's the ion Cl⁻ at the chosen O's site, or within 2.5 Å of it. At −1, r²SCAN searched for a form that traps two further electrons on metals, of which one lies within 4.2 Å of that site or of the ion. Where there is none, or the level (+1/−1) lies over the conduction edge, it's a shallow donor as far as this search shows, and any such trap is at most metastable. Its starts had the ion at or beside its site, so that form and level are for an ion that has had no time to diffuse away. Parting into a neutral vacancy and a distant ion is often lower, and is estimated apart, where both were calculated. That adds the vacancy's formation energy to that of the added ion that is its cell's lowest in r²SCAN, with no interaction or barrier. Charge 0 wasn't searched, since all three traps of one electron that we tested gave it to the band in a larger cell. A hop moves the defect by over 1.5 Å, or changes which anions are bonded to each other. It keeps its charge all the way, and in r²SCAN has a barrier back of at least 0.15 eV. Ways on which the charge leaves for a band weren't aimed at, and don't count. A move of under 2.5 Å counts only if the ion both loses a metal and gains one. Changing places with an O was hardly searched. A hop may only cross the void that it's in, and leaving that can take several times as much, so the lowest doesn't show how mobile it is. Its hops were aimed at places between the film's atoms. Most leave its own site vacant, though an O may move in. Those by way of a second vacancy, which may be far lower, weren't searched. A hop's barrier is r²SCAN's highest saddle over the start, with no zero-point energy or correction for images. Where it has several, those within 0.1 eV of that one were tested too, and some lower ones, as where its prefactor is large. Its rate adds the waiting time over any of them that lengthens the wait by a quarter or more in some method. An untested one may still be the slowest. A rate is along that one way, and counts no time in any minimum but the start. A hop's end may fall further. A single hop may be undone, so these aren't the activation energies of diffusion. Rates are from harmonic transition-state theory with quantum modes and no thermal expansion, times Skodje and Truhlar's tunnelling factor for a parabolic barrier. A prefactor is one saddle's rate divided by exp(−barrier/kT), so it includes the zero-point energy, which the barrier leaves out. Every method's rate has r²SCAN's prefactor, in which any other mode within 15 cm⁻¹ of zero counts as 15. A hop is a site's lowest of its sort in r²SCAN, even where the defect would sooner ionise. A site has no value where none of that sort was converged, and may have none where its search suggests a lower one, so those that have one needn't be typical. Nor has it one in a method in which the hop is shallow, with a filled level at its start or a counted saddle over the conduction edge or within 0.3 eV of it. Of a site's hops that end with the same sort of bonds among anions, only the lowest counts, and none does where a lower way was left unjoined. Two sites that lead to one form and hop count once. Each quantity is over the sites that have it in all the methods shown, if there are at least four, and a method that lacks over a fifth of its sites isn't shown. Any groups are by the metals about the defect's anion at the start.", "film's_making": "The film is modelled by 8 cubic, periodic and stoichiometric cells of 168 atoms, with no surface and no hydrogen of their own. A learned potential cooled each from a melt, at 10 K/ps from 1,900 to 700 K, at no pressure. r²SCAN relaxed the cells to zero pressure, though a cube keeps a shear stress of about 1 GPa, and aged them: it put a vacancy (neutral, and +2) or a proton at each O, or a hydride beside each metal atom, relaxed, undid that and relaxed again, and kept any form that was over 0.04 eV lower with no O–O or metal–metal bond. A wider search can still find lower ones. A sputtered or ALD film isn't made so, and its structure may differ.", "known_errors": {"hops": "At 14 sites of seven such defects in two compositions, r²SCAN's search was repeated with about twice the starts and paths. Two, of F and Cl in an O's place, found lower starts and hadn't ended. Of the others' 14 lowest barriers, eight stayed within 0.05 eV, and six fell, by 3 to 23%, so a lower hop is often missed. Converged again in cells four times as large, in r²SCAN at the lower cutoff, 13 barriers moved by 0.06 eV (root mean square; 4% of their mean), and one of them by about 20%. Another, which moves 26 atoms, didn't converge there. At the same structures, 94 r²SCAN barriers, none of them O₂'s, differed in VASP by 0.05 eV (root mean square; 4% of their mean), and the oxide ion's by 9%. Against the RPA at the same structures, 131 barriers of F, Cl, N₂ and the oxide ion differed by 8% in r²SCAN, 4% in HSE06, 5% in DD-PBE0 and 14% in HISS (root mean squares, over their mean of 1.3 eV). These defects' prefactors weren't tested, and nor was the harmonic approximation."}, "lab_check": {"hops": "We know of no measured barrier or rate that is surely this defect's, so these values are unchecked."}, "density_g/cm³": 6.27, "sites": "8 in 8 cells, each an O that was chosen at random, apart from its cell's others", "sites_at_which_a_hop_was_found,_by_charge": {"+1": 8}, "the barrier of the lowest hop found at charge +1 (Cl moves to another place), in eV": {"sites": 7, "mean": {"r²SCAN": 1.8, "HSE06": 1.77, "DD-PBE0": 1.78, "HISS": 1.79, "HSE06, relaxed": 1.78}, "standard_deviation": {"r²SCAN": 0.9, "HSE06": 0.89, "DD-PBE0": 0.88, "HISS": 0.86, "HSE06, relaxed": 0.89}, "least": {"r²SCAN": 0.23, "HSE06": 0.23, "DD-PBE0": 0.24, "HISS": 0.31, "HSE06, relaxed": 0.22}, "most": {"r²SCAN": 3.16, "HSE06": 3.16, "DD-PBE0": 3.16, "HISS": 3.2, "HSE06, relaxed": 3.17}}, "log10 of the rate per second of the lowest hop found at charge +1 (Cl moves to another place), at 100 °C": {"sites": 7, "mean": {"r²SCAN": -11.5, "HSE06": -11.1, "DD-PBE0": -11.1, "HISS": -11.3, "HSE06, relaxed": -11.1}, "standard_deviation": {"r²SCAN": 12.3, "HSE06": 12.1, "DD-PBE0": 12.1, "HISS": 11.7, "HSE06, relaxed": 12.2}}, "log10 of the rate per second of the lowest hop found at charge +1 (Cl moves to another place), at 250 °C": {"sites": 7, "mean": {"r²SCAN": -4.4, "HSE06": -4.1, "DD-PBE0": -4.2, "HISS": -4.3, "HSE06, relaxed": -4.1}, "standard_deviation": {"r²SCAN": 8.8, "HSE06": 8.6, "DD-PBE0": 8.6, "HISS": 8.3, "HSE06, relaxed": 8.7}}, "log10 of the rate per second of the lowest hop found at charge +1 (Cl moves to another place), at 400 °C": {"sites": 7, "mean": {"r²SCAN": -0.6, "HSE06": -0.3, "DD-PBE0": -0.3, "HISS": -0.4, "HSE06, relaxed": -0.3}, "standard_deviation": {"r²SCAN": 6.8, "HSE06": 6.7, "DD-PBE0": 6.7, "HISS": 6.5, "HSE06, relaxed": 6.7}}}